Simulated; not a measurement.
{"formula": "ZrNi2Sn2", "space_group": "P4/nmm", "property": "orbital make-up of the electronic states", "method": {"name": "r²SCAN, with Löwdin's projections of the states", "program": "our DFT code", "known_error": "In our tests on 61 crystals, our DFT code and VASP agreed within 0.05 eV on a centre and 1 point on a share nine times in ten, but another choice of orbitals often changes a share by 10 to 60% of itself, and typically moves a centre by 0.1 eV, or by 0.3 for an early metal's d and 0.7 for a metal's p."}, "notes": ["Our DFT code projects the states on free atoms' orbitals, made orthogonal by Löwdin's method, and our own script averages over energy, so counts and shares are approximate.", "A shell's centre is the mean energy of the middle 80% of its filled states, over all its element's atoms, and its marks are the means around their 10% and 90% points. Its count includes its share of the bonds, so a formally empty shell has one too.", "Energies are from the Fermi level, and states are counted down to −12 eV, or −17 for Zr 4d, Sn 5s and Sn 5p. A shell may have gaps between its marks, so its centre is a mean and needn't be a level. Weight in a distant band can pull a mark far out, and the centre too.", "Densities of states are of both spins, and are converged to about 5%, except beside narrow peaks and in dips. Those at the Fermi level are averaged over about 0.1 eV, so beside a steep edge they take in its tail.", "The rest of the states lies in shells that aren't named, such as most elements' outer s, or in no orbital, as between the atoms. Most metals' empty p shells aren't projected on, so their neighbours' counts and shares take in part of that weight.", "These states are calculated without spin–orbit coupling, which would split Sn 5p."], "values": {"filled_shells": {"Zr 4d": {"electrons_per_atom": 3.0, "centre_eV": -2.06, "lower_mark_eV": -5.6, "upper_mark_eV": -0.4}, "Ni 3d": {"electrons_per_atom": 9.0, "centre_eV": -2.05, "lower_mark_eV": -3.4, "upper_mark_eV": -1.0}, "Sn 5s": {"electrons_per_atom": 1.4, "centre_eV": -8.33, "lower_mark_eV": -10.7, "upper_mark_eV": -4.0}, "Sn 5p": {"electrons_per_atom": 3.0, "centre_eV": -3.68, "lower_mark_eV": -7.0, "upper_mark_eV": -1.1}}, "states_at_the_fermi_level_per_eV_per_atom": 0.41, "mean_states_per_eV_per_atom_in_ranges_from_the_fermi_level": {"−1.5 to 0 eV": 0.83, "−0.3 to 0 eV": 0.43, "0 to 0.3 eV": 0.5, "0 to 1.5 eV": 0.53}, "shares_at_the_fermi_level_percent": {"Zr 4d": 37, "Ni 3d": 36, "Sn 5p": 18, "Sn 5s": 2, "the rest": 6}, "states_at_the_fermi_level_per_eV_per_atom_of_its_element": {"Zr 4d": 0.77, "Ni 3d": 0.37, "Sn 5s": 0.018, "Sn 5p": 0.19}}, "structure": {"origin_choice": 2, "cell": {"a": 4.171, "c": 10.304}, "sites": [["Zr", "2c", 0.25, 0.25, 0.2232], ["Ni", "2a", 0.75, 0.25, 0], ["Ni", "2c", 0.25, 0.25, 0.637], ["Sn", "2b", 0.75, 0.25, 0.5], ["Sn", "2c", 0.25, 0.25, 0.8692]], "relaxed_in": "r²SCAN", "starting_structure": "a guess, made by putting other elements into a known structure and scaling its cell"}, "ground_state": {"method": "r²SCAN", "program": "our DFT code", "energy_above_hull_meV_per_atom": 287, "magnetic_order": "none"}, "notes_on_the_results": {"notes": ["Within 1.5 eV of the Fermi level the density of states, per eV and atom and averaged over about 0.1 eV, is highest (1.66) at the lower end of that range. Within 1.5 eV of the Fermi level it is lowest (0.25) at +0.90 eV."]}, "run_times": {"this_property": ["Our DFT code, r²SCAN single point with density of states (10 atoms, 324 k-points, 1,792-point k-mesh for the density of states): 25 s on 16 vCPUs (Intel Xeon)."]}}